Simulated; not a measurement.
{"series": "Ta clusters on W(110)", "what_changes": "the number of atoms", "about": "These values are gathered from the members' own records, and the series may have further members that aren't given here. A pair of members is compared in the methods that have both. The methods disagree on it if two put it in opposite orders, each by more than any stated margin, and it's otherwise too close to tell if one is within that margin. Signs are counted likewise. A percentage is null where the mean size is within the margin. Agreement between methods doesn't show that they're right.", "quantities": [{"quantity": "binding of the last atom, against a lone adatom, in eV", "methods_and_checks": ["Slab DFT in our DFT code, on the lowest flat and heaped clusters that a search with learned potentials and DFT found. Each semilocal method relaxed those, and any hybrid's or VASP's values are single points. A positive binding is a gain. One that breaks or much stretches a bond of the slab counts as reacted, and is used only where no other was found, or where most clusters react. A cluster is heaped if an atom sits on top of others, or stands over 1.2 Å above one and clearly further from the slab, so an upright one counts. Any other is called flat, and can be tilted, puckered or even three-dimensional. Either may be a saddle. This method missed our own marks against measurements. In r²SCAN+rVV10, dimers' binding on metals had a median error of 47% (0.09 eV; always guessing the measured median gives 34%), too strong in 6 of 14, with the right sign in 10 of 11 changes over 0.1 eV. Lone atoms' binding, nearly all on metals, had a median error of 26% (0.53 eV; always guessing the measured median gives 15%), too strong in 21 of 26, with the right sign in 48 of 62 changes over 0.1 eV. Whether the flat cluster of six is the lower gave the observed wetting in 50 of 59 pairs, and wrongly said 'wets' in 9 and 'does not wet' in 0, while guessing that metals alone are wetted gets 50. No nitride, silica or passivated face was among these. The search can miss a form's lowest cluster, and the slab, its mesh or a sheet's cell can be too small. A search of twice the effort from another seed, on 25 random pairs whose surface mostly stays intact, ended over 0.1 eV lower for 8 of 129 structures and as much higher for 1 (by at most 1.2 eV, or 11% of that one's binding against free atoms). It found 6 forms that the first hadn't, and missed 3. With a denser mesh (and a metal one layer thicker) or a wider sheet, the binding per atom of 12 clusters of four against free atoms moved by at most 0.09 eV (2%). Heaped less flat moved by at most 0.11 eV (10% of its mean size), but for one case whose new search missed the lowest heap, by 2.0 eV."], "members": [{"member": "2 atoms", "r²SCAN+rVV10": 0.43, "RPBE": 0.36, "PBEsol": 0.48}, {"member": "3 atoms", "r²SCAN+rVV10": 0.84, "RPBE": 0.71, "PBEsol": 0.87}, {"member": "4 atoms", "r²SCAN+rVV10": 0.85, "RPBE": 0.78, "PBEsol": 0.98}, {"member": "5 atoms", "r²SCAN+rVV10": 0.61, "RPBE": 0.45, "PBEsol": 0.61}, {"member": "6 atoms", "r²SCAN+rVV10": 1.01, "RPBE": 0.9, "PBEsol": 1.12}], "agreement": {"margin": 0.05, "all methods": {"on_each_member's_sign": {"agree": 5, "disagree": 0}, "on_each_pair's_order": {"agree": 9, "disagree": 0, "too_close_to_tell": 1}}, "RPBE against r²SCAN+rVV10": {"on_each_member's_sign": {"agree": 5, "disagree": 0}, "on_each_pair's_order": {"agree": 9, "disagree": 0, "too_close_to_tell": 1}, "mean_difference": -0.108, "mean_absolute_difference_as_percent_of_the_mean_size": 14.4, "mean_absolute_difference_in_changes_between_members_as_percent_of_their_mean_size": 17.1}, "PBEsol against r²SCAN+rVV10": {"on_each_member's_sign": {"agree": 5, "disagree": 0}, "on_each_pair's_order": {"agree": 9, "disagree": 0, "too_close_to_tell": 1}, "mean_difference": 0.064, "mean_absolute_difference_as_percent_of_the_mean_size": 8.6, "mean_absolute_difference_in_changes_between_members_as_percent_of_their_mean_size": 24.3}}}, {"quantity": "energy per atom over the bulk metal, in eV", "methods_and_checks": ["Slab DFT in our DFT code, on the lowest flat and heaped clusters that a search with learned potentials and DFT found. Each semilocal method relaxed those, and any hybrid's or VASP's values are single points. A positive binding is a gain. One that breaks or much stretches a bond of the slab counts as reacted, and is used only where no other was found, or where most clusters react. A cluster is heaped if an atom sits on top of others, or stands over 1.2 Å above one and clearly further from the slab, so an upright one counts. Any other is called flat, and can be tilted, puckered or even three-dimensional. Either may be a saddle. This method missed our own marks against measurements. In r²SCAN+rVV10, dimers' binding on metals had a median error of 47% (0.09 eV; always guessing the measured median gives 34%), too strong in 6 of 14, with the right sign in 10 of 11 changes over 0.1 eV. Lone atoms' binding, nearly all on metals, had a median error of 26% (0.53 eV; always guessing the measured median gives 15%), too strong in 21 of 26, with the right sign in 48 of 62 changes over 0.1 eV. Whether the flat cluster of six is the lower gave the observed wetting in 50 of 59 pairs, and wrongly said 'wets' in 9 and 'does not wet' in 0, while guessing that metals alone are wetted gets 50. No nitride, silica or passivated face was among these. The search can miss a form's lowest cluster, and the slab, its mesh or a sheet's cell can be too small. A search of twice the effort from another seed, on 25 random pairs whose surface mostly stays intact, ended over 0.1 eV lower for 8 of 129 structures and as much higher for 1 (by at most 1.2 eV, or 11% of that one's binding against free atoms). It found 6 forms that the first hadn't, and missed 3. With a denser mesh (and a metal one layer thicker) or a wider sheet, the binding per atom of 12 clusters of four against free atoms moved by at most 0.09 eV (2%). Heaped less flat moved by at most 0.11 eV (10% of its mean size), but for one case whose new search missed the lowest heap, by 2.0 eV."], "members": [{"member": "2 atoms", "r²SCAN+rVV10": 0.7, "RPBE": 0.6, "PBEsol": 0.75}, {"member": "3 atoms", "r²SCAN+rVV10": 0.49, "RPBE": 0.43, "PBEsol": 0.54}, {"member": "4 atoms", "r²SCAN+rVV10": 0.39, "RPBE": 0.32, "PBEsol": 0.41}, {"member": "5 atoms", "r²SCAN+rVV10": 0.37, "RPBE": 0.32, "PBEsol": 0.4}, {"member": "6 atoms", "r²SCAN+rVV10": 0.29, "RPBE": 0.25, "PBEsol": 0.31}], "agreement": {"margin": 0.04, "all methods": {"on_each_member's_sign": {"agree": 5, "disagree": 0}, "on_each_pair's_order": {"agree": 9, "disagree": 0, "too_close_to_tell": 1}}, "RPBE against r²SCAN+rVV10": {"on_each_member's_sign": {"agree": 5, "disagree": 0}, "on_each_pair's_order": {"agree": 9, "disagree": 0, "too_close_to_tell": 1}, "mean_difference": -0.064, "mean_absolute_difference_as_percent_of_the_mean_size": 14.3, "mean_absolute_difference_in_changes_between_members_as_percent_of_their_mean_size": 14.9}, "PBEsol against r²SCAN+rVV10": {"on_each_member's_sign": {"agree": 5, "disagree": 0}, "on_each_pair's_order": {"agree": 9, "disagree": 0, "too_close_to_tell": 1}, "mean_difference": 0.034, "mean_absolute_difference_as_percent_of_the_mean_size": 7.6, "mean_absolute_difference_in_changes_between_members_as_percent_of_their_mean_size": 9.6}}}, {"quantity": "heaped less flat, for the whole cluster (positive if flat is lower), in eV", "methods_and_checks": ["Slab DFT in our DFT code, on the lowest flat and heaped clusters that a search with learned potentials and DFT found. Each semilocal method relaxed those, and any hybrid's or VASP's values are single points. A positive binding is a gain. One that breaks or much stretches a bond of the slab counts as reacted, and is used only where no other was found, or where most clusters react. A cluster is heaped if an atom sits on top of others, or stands over 1.2 Å above one and clearly further from the slab, so an upright one counts. Any other is called flat, and can be tilted, puckered or even three-dimensional. Either may be a saddle. This method missed our own marks against measurements. In r²SCAN+rVV10, dimers' binding on metals had a median error of 47% (0.09 eV; always guessing the measured median gives 34%), too strong in 6 of 14, with the right sign in 10 of 11 changes over 0.1 eV. Lone atoms' binding, nearly all on metals, had a median error of 26% (0.53 eV; always guessing the measured median gives 15%), too strong in 21 of 26, with the right sign in 48 of 62 changes over 0.1 eV. Whether the flat cluster of six is the lower gave the observed wetting in 50 of 59 pairs, and wrongly said 'wets' in 9 and 'does not wet' in 0, while guessing that metals alone are wetted gets 50. No nitride, silica or passivated face was among these. The search can miss a form's lowest cluster, and the slab, its mesh or a sheet's cell can be too small. A search of twice the effort from another seed, on 25 random pairs whose surface mostly stays intact, ended over 0.1 eV lower for 8 of 129 structures and as much higher for 1 (by at most 1.2 eV, or 11% of that one's binding against free atoms). It found 6 forms that the first hadn't, and missed 3. With a denser mesh (and a metal one layer thicker) or a wider sheet, the binding per atom of 12 clusters of four against free atoms moved by at most 0.09 eV (2%). Heaped less flat moved by at most 0.11 eV (10% of its mean size), but for one case whose new search missed the lowest heap, by 2.0 eV."], "members": [{"member": "4 atoms", "r²SCAN+rVV10": 3.01, "RPBE": 2.66, "PBEsol": 2.92}, {"member": "5 atoms", "r²SCAN+rVV10": 1.67, "RPBE": 1.52, "PBEsol": 1.65}, {"member": "6 atoms", "r²SCAN+rVV10": 1.34, "RPBE": 1.15, "PBEsol": 1.33}], "agreement": {"margin": 0.05, "all methods": {"on_each_member's_sign": {"agree": 3, "disagree": 0}, "on_each_pair's_order": {"agree": 3, "disagree": 0}}, "RPBE against r²SCAN+rVV10": {"on_each_member's_sign": {"agree": 3, "disagree": 0}, "on_each_pair's_order": {"agree": 3, "disagree": 0}, "mean_difference": -0.23, "mean_absolute_difference_as_percent_of_the_mean_size": 11.5, "mean_absolute_difference_in_changes_between_members_as_percent_of_their_mean_size": 12.0}, "PBEsol against r²SCAN+rVV10": {"on_each_member's_sign": {"agree": 3, "disagree": 0}, "on_each_pair's_order": {"agree": 3, "disagree": 0}, "mean_difference": -0.04, "mean_absolute_difference_as_percent_of_the_mean_size": 2.0, "mean_absolute_difference_in_changes_between_members_as_percent_of_their_mean_size": 4.8}}}]}